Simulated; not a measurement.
{"material": "Pnnm PtO₂(110) on Pbam Ca₂SnO₄(101)", "family": "junctions of semiconductors and insulators", "design": {"substrate": "Ca2SnO4", "film": "PtO2", "fit": 1}, "method": "One abrupt interface between two stoichiometric slabs in vacuum, at 0 K, with the film strained to the substrate. Indices are on the axes of each space group's standard setting. Each crystal was relaxed beforehand in r²SCAN+rVV10 in VASP. The learned potential PET-MAD ranked its faces and endings, and with D3 chose the arrangement, and but for magnetic metals and some other magnets set the film's thinning and inner displacements and each slab's far face, which DFT holds as they are. r²SCAN+rVV10 in our DFT code (PAW, 480 eV, dipole correction) relaxed up to 6 Å on each side of the interface, and the same atoms of each slab alone, for up to three pairs of endings. The values are those of the pair with the highest work of separation less the cost of its two cuts, which is the potential's less what the bare slabs gain in DFT. Band edges are those of the unstrained bulk crystals in HSE06, plus any spin–orbit shift from r²SCAN in VASP, lined up by the atoms' potentials in each slab's middle, and followed to the interface along any field there.", "check_against_measurements": {"summary": "The valence offsets were compared with published measurements on 103 pairs, whatever face was measured, and the conduction offsets on 40, many of them derived from measured gaps. They were 0.91 and 0.93 eV off (root mean square). Half of the valence offsets were within 0.38 eV, but 19 missed by over 1 eV, and the worst by 3.9 eV. Sorted afterwards, those with a face that is said to be made neutral by a partly filled plane, or with a warning of a field, did no better than predicting no change, and those with a gap of over 6 eV were about 1.2 eV off. The work and the dipole are unchecked. About a fifth of the library was added after this comparison: most of its magnets, ordered alloys and semimetals, every crystal of over 24 atoms, and those with Pr, Nd or a noble gas.", "properties": {"valence offset": {"bar": "missed, with a mean error in a change of 0.92 eV, against a bar of 0.35 and 1.76 for predicting no change", "least_change_taken_as_resolved": "0.95 eV"}, "conduction offset": {"bar": "missed, with a mean error in a change of 0.70 eV, against a bar of 0.35 and 1.42 for predicting no change", "least_change_taken_as_resolved": "0.95 eV"}}}, "warnings": ["Nothing tests how far the two crystals would react in time, or whether this interface could be grown. Other faces, endings or oxygen contents can give very different values."], "caution": "Some of these results are doubtful; see the notes after them.", "substrate": {"formula": "Ca2SnO4", "space_group": "Pbam", "lattice_lengths_A": [5.748, 9.68, 3.268], "face": "(101)", "cells_in_the_ending": 1, "outer_planes_before_relaxing": "O, CaO at 0.5 Å, CaSn at 0.9 Å, O₂ at 1.3 Å (the cut goes through a plane of O₃, and leaves it partly filled, with O)", "on_the_relaxed_bare_face": "each element's outermost atom lies at a depth of 0.0 Å for O, 0.2 Å for Ca and 0.6 Å for Sn", "hse06_gap_eV": 4.47, "r2scan_rvv10_gap_without_spin_orbit_coupling_eV": 3.46, "spin_orbit_coupling_included": true, "bare_ionisation_energy_eV": 6.29, "bare_electron_affinity_eV": 1.82}, "film": {"formula": "PtO2", "space_group": "Pnnm", "lattice_lengths_A": [4.501, 4.525, 3.154], "face": "(110)", "cells_in_the_ending": 1, "outer_planes_before_relaxing": "O, O at 0.9 Å, Pt₂ at 1.2 Å, O at 1.5 Å", "on_the_relaxed_bare_face": "each element's outermost atom lies at a depth of 0.0 Å for O and 1.2 Å for Pt", "note": "The lattice lengths are the unstrained crystal's, and the bare levels the strained film's.", "hse06_gap_eV": 2.11, "r2scan_rvv10_gap_without_spin_orbit_coupling_eV": 0.87, "spin_orbit_coupling_included": true, "bare_ionisation_energy_eV": 8.18, "bare_electron_affinity_eV": 6.07}, "fit": "3 cells of PtO₂(110) on 1 of Ca₂SnO₄(101), with [1-10] along [10-1], in 64.0 Å² and 217 atoms; the film is strained by +3.6% and +2.3% in the plane and −1.1% along its normal", "values": {"valence_offset_eV": -0.09, "conduction_offset_eV": -2.45, "work_of_separation_J_per_m2": 1.44, "shortest_distance_across_A": 1.98, "interface_dipole_eV": 1.8, "alignment": "between types I and II, as the two valence edges are nearly level"}, "standard_errors": {}, "definitions": {"valence_offset_eV": "The film's valence edge less the substrate's.", "conduction_offset_eV": "The film's conduction edge less the substrate's.", "work_of_separation_J_per_m2": "The energy to part the interface into two relaxed slabs, with the film still strained.", "shortest_distance_across_A": "The shortest distance between an atom of the substrate and one of the film.", "interface_dipole_eV": "How far joining raises the film's levels against the substrate's, from where a common vacuum level puts them."}, "search": ["the learned potential PET-MAD, with D3's dispersion, relaxed 32 placings, and has a work of separation of 1.50 J/m² for this one", "Ca₂SnO₄ ends, before relaxing and in one cell of its face, in O, CaO at 0.5 Å, CaSn at 0.9 Å, O₂ at 1.3 Å (the cut goes through a plane of O₃, and leaves it partly filled, with O)", "PtO₂ ends, before relaxing and in one cell of its face, in O, O at 0.9 Å, Pt₂ at 1.2 Å, O at 1.5 Å"], "other_endings": [], "bonding": "shortest distance across 1.98 Å (Pt–O, the film's atom first); contacts within 1.17 times their covalent radii and 0.7 Å of both atoms' shortest: Pt–O 1.6 per nm² at 1.98 Å, O–Sn 1.6 per nm² at 2.29 Å, O–Ca 7.8 per nm² at 2.38–2.72 Å", "structure": {"cell_A": [[6.612, 0.0, 0.0], [0.0, 9.68, 0.0], [0.0, 0.0, 53.76]], "symbols": "O O Ca Sn Ca O O O O Ca Sn Ca O O O O Ca Sn Ca O O O O Ca Sn Ca O O O O Ca Sn Ca O O O O Ca Sn Ca O O O O Ca Sn Ca O O O O Ca Sn Ca O O O O Ca Sn Ca O O O O Ca Sn Ca O O O O Ca Sn Ca O O O O Ca Sn Ca O O O O Ca Sn Ca O O O O Pt Pt O O O O Pt Pt O O O O Pt Pt O O O O Pt Pt O O O O Pt Pt O O O O Pt Pt O O O O Pt Pt O O O O Pt Pt O O O O Pt Pt O O O O Pt Pt O O O O Pt Pt O O O O Pt Pt O O O O Pt Pt O O O O Pt Pt O O O O Pt Pt O O O O Pt Pt O O O O Pt Pt O O O O Pt Pt O O O O Pt Pt O O O O Pt Pt O O O O Pt Pt O O", "substrate_atoms": 91, "positions_from_the_learned_potential_A": [[1.82, 4.42, 6.7], [5.6, 3.1, 6.7], [2.65, 6.39, 6.93], [6.51, 4.74, 7.26], [3.4, 2.91, 7.16], [0.43, 6.71, 7.36], [4.24, 0.36, 7.87], [4.54, 5.5, 7.86], [1.66, 1.76, 8.14], [5.3, 7.93, 8.27], [2.44, 0.05, 8.72], [6.0, 1.69, 8.5], [2.93, 7.76, 8.77], [0.11, 4.41, 9.29], [0.43, 9.14, 9.29], [4.08, 3.01, 9.46], [1.09, 6.63, 9.73], [4.74, 4.87, 9.89], [1.83, 3.11, 10.09], [5.44, 6.75, 10.3], [2.65, 0.42, 10.72], [2.83, 5.35, 10.69], [0.0, 1.85, 10.9], [3.62, 7.9, 11.15], [0.64, 9.67, 11.35], [4.36, 1.8, 11.49], [1.34, 7.8, 11.73], [5.1, 4.36, 11.96], [5.33, 9.21, 12.09], [2.47, 2.97, 12.35], [6.11, 6.6, 12.54], [3.15, 4.84, 12.74], [0.2, 3.08, 12.94], [3.84, 6.71, 13.13], [0.98, 0.48, 13.38], [1.21, 5.32, 13.52], [4.97, 1.87, 13.77], [2.0, 7.92, 13.96], [5.65, 0.0, 14.16], [2.7, 1.76, 14.36], [6.34, 7.81, 14.55], [3.48, 4.36, 14.81], [3.71, 9.21, 14.94], [0.86, 2.97, 15.19], [4.5, 6.6, 15.38], [1.54, 4.84, 15.58], [5.2, 3.08, 15.78], [2.22, 6.71, 15.97], [5.98, 0.48, 16.23], [6.21, 5.32, 16.36], [3.35, 1.87, 16.61], [0.38, 7.92, 16.8], [4.04, 0.0, 17.0], [1.08, 1.76, 17.2], [4.72, 7.81, 17.39], [1.87, 4.36, 17.65], [2.1, 9.21, 17.78], [5.85, 2.97, 18.03], [2.88, 6.6, 18.22], [6.54, 4.84, 18.42], [3.58, 3.08, 18.62], [0.61, 6.71, 18.81], [4.36, 0.48, 19.07], [4.59, 5.3, 19.16], [1.75, 1.89, 19.42], [5.35, 7.9, 19.68], [2.44, 0.03, 19.81], [6.07, 1.81, 20.07], [3.06, 7.83, 20.22], [0.26, 4.32, 20.45], [0.44, 9.29, 20.42], [4.25, 2.93, 20.86], [1.25, 6.52, 21.1], [4.93, 4.81, 21.25], [2.02, 3.03, 21.5], [5.62, 6.66, 21.63], [2.66, 0.56, 21.87], [2.95, 5.22, 21.94], [0.17, 1.92, 22.45], [3.67, 8.04, 22.5], [0.66, 9.65, 22.43], [4.44, 1.71, 23.13], [1.4, 7.91, 23.02], [5.25, 4.19, 23.23], [5.43, 9.29, 23.1], [2.63, 3.03, 23.8], [6.24, 7.0, 24.15], [3.42, 4.89, 24.0], [0.38, 3.28, 24.37], [4.02, 6.72, 24.16], [1.58, 5.25, 24.93], [4.88, 1.91, 47.06], [2.77, 3.52, 46.12], [1.52, 1.91, 45.88], [4.82, 3.52, 45.89], [0.26, 3.52, 45.97], [4.68, 1.91, 44.66], [1.91, 1.9, 43.92], [6.2, 3.52, 42.95], [4.94, 1.9, 42.72], [1.63, 3.52, 42.72], [3.69, 3.52, 42.5], [1.35, 1.9, 41.53], [5.25, 1.9, 40.75], [2.89, 3.52, 39.82], [1.64, 1.9, 39.57], [4.94, 3.51, 39.56], [0.38, 3.51, 39.32], [4.64, 1.9, 38.38], [1.92, 1.9, 37.6], [6.18, 3.52, 36.67], [4.93, 1.9, 36.41], [1.62, 3.51, 36.41], [3.67, 3.51, 36.16], [1.32, 1.9, 35.22], [5.21, 1.9, 34.44], [2.86, 3.52, 33.51], [1.6, 1.9, 33.25], [4.91, 3.51, 33.25], [0.35, 3.51, 33.01], [4.61, 1.9, 32.07], [1.89, 1.9, 31.29], [6.18, 3.51, 30.32], [4.92, 1.9, 30.1], [1.62, 3.51, 30.09], [3.66, 3.51, 29.86], [1.35, 1.9, 28.9], [5.22, 1.89, 28.16], [3.01, 3.53, 26.86], [1.8, 1.9, 26.93], [5.04, 3.5, 26.98], [0.48, 3.51, 26.74], [5.11, 1.94, 25.66], [4.88, 5.13, 47.06], [2.77, 6.75, 46.12], [1.52, 5.13, 45.88], [4.82, 6.75, 45.89], [0.26, 6.75, 45.97], [4.68, 5.13, 44.66], [1.91, 5.13, 43.92], [6.2, 6.74, 42.95], [4.94, 5.13, 42.72], [1.63, 6.74, 42.72], [3.69, 6.74, 42.5], [1.35, 5.13, 41.53], [5.25, 5.12, 40.75], [2.89, 6.75, 39.82], [1.64, 5.13, 39.57], [4.94, 6.74, 39.56], [0.38, 6.74, 39.32], [4.64, 5.13, 38.38], [1.92, 5.12, 37.6], [6.18, 6.75, 36.67], [4.93, 5.13, 36.41], [1.62, 6.74, 36.41], [3.67, 6.74, 36.16], [1.32, 5.13, 35.22], [5.21, 5.12, 34.44], [2.86, 6.75, 33.51], [1.6, 5.13, 33.25], [4.91, 6.74, 33.25], [0.35, 6.74, 33.01], [4.61, 5.13, 32.07], [1.89, 5.12, 31.29], [6.18, 6.74, 30.31], [4.92, 5.12, 30.11], [1.63, 6.73, 30.09], [3.67, 6.74, 29.88], [1.43, 5.12, 28.9], [5.2, 5.12, 28.18], [2.96, 6.76, 27.09], [1.69, 5.17, 26.9], [4.99, 6.75, 26.98], [0.44, 6.79, 26.7], [4.95, 5.08, 25.76], [4.88, 8.36, 47.06], [2.77, 0.29, 46.12], [1.52, 8.36, 45.88], [4.82, 0.29, 45.89], [0.26, 0.29, 45.97], [4.68, 8.36, 44.66], [1.91, 8.36, 43.92], [6.2, 0.29, 42.95], [4.94, 8.36, 42.72], [1.63, 0.29, 42.72], [3.69, 0.29, 42.5], [1.35, 8.36, 41.53], [5.25, 8.35, 40.75], [2.89, 0.29, 39.82], [1.64, 8.36, 39.57], [4.94, 0.29, 39.56], [0.38, 0.28, 39.32], [4.64, 8.36, 38.38], [1.92, 8.35, 37.6], [6.18, 0.29, 36.67], [4.93, 8.36, 36.41], [1.62, 0.29, 36.41], [3.67, 0.28, 36.16], [1.32, 8.36, 35.22], [5.21, 8.35, 34.44], [2.86, 0.29, 33.51], [1.6, 8.36, 33.25], [4.91, 0.29, 33.25], [0.35, 0.28, 33.01], [4.61, 8.36, 32.07], [1.89, 8.35, 31.29], [6.17, 0.29, 30.33], [4.92, 8.36, 30.1], [1.62, 0.29, 30.1], [3.66, 0.29, 29.85], [1.35, 8.36, 28.89], [5.24, 8.36, 28.16], [3.04, 0.29, 26.75], [1.76, 8.39, 26.93], [5.11, 0.29, 26.9], [0.54, 0.3, 26.6], [5.04, 8.34, 25.76]], "relaxed_positions_A": [[1.82, 4.42, 6.7], [5.6, 3.1, 6.7], [2.65, 6.39, 6.93], [6.51, 4.74, 7.26], [3.4, 2.91, 7.16], [0.43, 6.71, 7.36], [4.24, 0.36, 7.87], [4.54, 5.5, 7.86], [1.66, 1.76, 8.14], [5.3, 7.93, 8.27], [2.44, 0.05, 8.72], [6.0, 1.69, 8.5], [2.93, 7.76, 8.77], [0.11, 4.41, 9.29], [0.43, 9.14, 9.29], [4.08, 3.01, 9.46], [1.09, 6.63, 9.73], [4.74, 4.87, 9.89], [1.83, 3.11, 10.09], [5.44, 6.75, 10.3], [2.65, 0.42, 10.72], [2.83, 5.35, 10.69], [0.0, 1.85, 10.9], [3.62, 7.9, 11.15], [0.64, 9.67, 11.35], [4.36, 1.8, 11.49], [1.34, 7.8, 11.73], [5.1, 4.36, 11.96], [5.33, 9.21, 12.09], [2.47, 2.97, 12.35], [6.11, 6.6, 12.54], [3.15, 4.84, 12.74], [0.2, 3.08, 12.94], [3.84, 6.71, 13.13], [0.98, 0.48, 13.38], [1.21, 5.32, 13.52], [4.97, 1.87, 13.77], [2.0, 7.92, 13.96], [5.65, 0.0, 14.16], [2.7, 1.76, 14.36], [6.34, 7.81, 14.55], [3.48, 4.36, 14.81], [3.71, 9.21, 14.94], [0.86, 2.97, 15.19], [4.5, 6.6, 15.38], [1.54, 4.84, 15.58], [5.2, 3.08, 15.78], [2.22, 6.71, 15.97], [5.98, 0.48, 16.23], [6.21, 5.32, 16.36], [3.35, 1.87, 16.61], [0.38, 7.92, 16.8], [4.04, 0.0, 17.0], [1.08, 1.76, 17.2], [4.72, 7.81, 17.39], [1.87, 4.36, 17.65], [2.1, 9.21, 17.78], [5.85, 2.97, 18.03], [2.88, 6.6, 18.22], [6.54, 4.84, 18.42], [3.58, 3.08, 18.62], [0.61, 6.71, 18.81], [4.36, 0.48, 19.07], [4.6, 5.31, 19.19], [1.74, 1.9, 19.44], [5.35, 7.9, 19.66], [2.44, 0.03, 19.8], [6.06, 1.81, 20.05], [3.07, 7.83, 20.23], [0.26, 4.33, 20.47], [0.45, 9.27, 20.45], [4.25, 2.94, 20.89], [1.26, 6.55, 21.09], [4.94, 4.82, 21.24], [2.01, 3.03, 21.49], [5.62, 6.68, 21.67], [2.66, 0.56, 21.88], [2.95, 5.23, 21.97], [0.17, 1.93, 22.45], [3.68, 8.08, 22.49], [0.68, 9.66, 22.44], [4.43, 1.71, 23.11], [1.42, 7.93, 23.05], [5.25, 4.22, 23.24], [5.46, 9.3, 23.14], [2.64, 3.02, 23.85], [6.24, 7.0, 24.08], [3.42, 4.89, 23.99], [0.37, 3.28, 24.34], [4.0, 6.75, 24.16], [1.58, 5.26, 24.93], [4.91, 1.89, 47.05], [2.79, 3.5, 46.11], [1.54, 1.89, 45.87], [4.84, 3.5, 45.88], [0.29, 3.5, 45.96], [4.7, 1.89, 44.66], [1.94, 1.89, 43.91], [6.22, 3.5, 42.95], [4.97, 1.89, 42.71], [1.66, 3.5, 42.71], [3.71, 3.5, 42.49], [1.38, 1.89, 41.53], [5.27, 1.88, 40.74], [2.92, 3.5, 39.81], [1.66, 1.88, 39.56], [4.97, 3.5, 39.56], [0.41, 3.49, 39.31], [4.67, 1.89, 38.37], [1.95, 1.88, 37.59], [6.21, 3.5, 36.66], [4.95, 1.88, 36.4], [1.65, 3.5, 36.4], [3.7, 3.49, 36.15], [1.34, 1.89, 35.22], [5.24, 1.88, 34.43], [2.88, 3.5, 33.5], [1.63, 1.88, 33.25], [4.93, 3.5, 33.25], [0.37, 3.49, 33.0], [4.63, 1.89, 32.06], [1.91, 1.88, 31.28], [6.19, 3.49, 30.33], [4.94, 1.88, 30.09], [1.64, 3.5, 30.09], [3.69, 3.49, 29.84], [1.35, 1.88, 28.91], [5.24, 1.86, 28.12], [2.98, 3.52, 27.05], [1.78, 1.88, 26.93], [5.02, 3.48, 26.96], [0.47, 3.49, 26.71], [5.08, 1.91, 25.64], [4.91, 5.11, 47.05], [2.79, 6.73, 46.11], [1.54, 5.12, 45.87], [4.84, 6.73, 45.88], [0.29, 6.73, 45.96], [4.7, 5.11, 44.66], [1.94, 5.11, 43.91], [6.22, 6.73, 42.95], [4.97, 5.11, 42.71], [1.66, 6.73, 42.71], [3.71, 6.73, 42.49], [1.38, 5.11, 41.53], [5.27, 5.11, 40.74], [2.92, 6.73, 39.81], [1.66, 5.11, 39.56], [4.97, 6.72, 39.56], [0.41, 6.72, 39.31], [4.67, 5.11, 38.37], [1.95, 5.11, 37.59], [6.21, 6.73, 36.66], [4.95, 5.11, 36.4], [1.65, 6.72, 36.4], [3.7, 6.72, 36.15], [1.34, 5.11, 35.22], [5.24, 5.11, 34.43], [2.88, 6.73, 33.5], [1.63, 5.11, 33.25], [4.93, 6.72, 33.25], [0.37, 6.72, 33.0], [4.63, 5.11, 32.06], [1.91, 5.11, 31.28], [6.19, 6.72, 30.33], [4.94, 5.1, 30.1], [1.64, 6.71, 30.09], [3.69, 6.72, 29.85], [1.4, 5.11, 28.9], [5.21, 5.1, 28.15], [2.95, 6.74, 27.14], [1.69, 5.15, 26.9], [4.97, 6.73, 26.97], [0.43, 6.77, 26.68], [4.88, 5.06, 25.75], [4.91, 8.34, 47.05], [2.79, 0.27, 46.11], [1.54, 8.34, 45.87], [4.84, 0.28, 45.88], [0.29, 0.28, 45.96], [4.7, 8.34, 44.66], [1.94, 8.34, 43.91], [6.22, 0.27, 42.95], [4.97, 8.34, 42.71], [1.66, 0.27, 42.71], [3.71, 0.27, 42.49], [1.38, 8.34, 41.53], [5.27, 8.33, 40.74], [2.92, 0.28, 39.81], [1.66, 8.34, 39.56], [4.97, 0.27, 39.56], [0.41, 0.26, 39.31], [4.67, 8.34, 38.37], [1.95, 8.33, 37.59], [6.21, 0.28, 36.66], [4.95, 8.34, 36.4], [1.65, 0.27, 36.4], [3.7, 0.26, 36.15], [1.34, 8.34, 35.22], [5.24, 8.33, 34.43], [2.88, 0.28, 33.5], [1.63, 8.34, 33.25], [4.93, 0.27, 33.25], [0.37, 0.26, 33.0], [4.63, 8.34, 32.06], [1.91, 8.33, 31.28], [6.19, 0.27, 30.34], [4.94, 8.34, 30.09], [1.63, 0.27, 30.1], [3.68, 0.27, 29.81], [1.37, 8.34, 28.91], [5.26, 8.35, 28.13], [3.03, 0.28, 26.75], [1.74, 8.37, 26.93], [5.08, 0.27, 26.88], [0.53, 0.28, 26.58], [5.03, 8.32, 25.74]], "largest_force_eV_per_A": 0.028}, "notes_on_the_results": {"warnings": ["Ca₂SnO₄'s bare levels, and so the dipole, are those of its partly filled plane, and may be far from a real surface's. So may the line-up, where the crystals hardly bond.", "Alone, the slab of PtO₂ has states deep in its gap, as a face that isn't fully reconstructed does. Its bare levels, the dipole and the work may therefore be far from a real surface's, and so may the line-up where the crystals hardly bond.", "The joined cell has next to no gap in r²SCAN, so the offsets depend on how the states there are filled."]}, "run_times": ["structure search with the learned potential PET-MAD and D3 (217 atoms): 621 s on 16 vCPUs (AMD EPYC).", "r²SCAN+rVV10 potentials and edges of a bulk crystal in our DFT code, 2 runs (6 to 14 atoms): 5 to 17 s each on 16 vCPUs (AMD EPYC, Intel Xeon).", "HSE06 band edges of a bulk crystal in our DFT code, 2 runs (6 to 14 atoms): 6 to 13 s each on 16 vCPUs (AMD EPYC).", "r²SCAN+rVV10 relaxation of a slab in our DFT code, 3 runs (91 to 217 atoms): 148 to 2,058 s each on 16 vCPUs (Intel Xeon).", "r²SCAN+rVV10 single point of a slab in our DFT code, 3 runs (91 to 217 atoms): 47 to 414 s each on 16 vCPUs (Intel Xeon)."]}